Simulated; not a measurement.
{"title": "V dissolved in TiN", "series": ["Guests in TiN, between the sites", "Guests in TiN, on the Ti site", "V in conducting nitrides, between the sites", "V in conducting nitrides, on a metal's site"], "method": "Plane-wave PAW DFT in our DFT code, in a neutral periodic cell of the ideal crystal, of fixed size, at 0 K, with no zero-point energy or spin–orbit coupling. The learned potential PET-OMat-S 1.0 proposed starting structures, and gives none of the values. r²SCAN relaxed them with quicker settings: a 2×2×2 k-mesh, a smearing of 0.2 eV, coarser grids, larger cores for a host's late metals, and plane waves that fade out around 390 eV. r²SCAN's energies are single points at those structures, on a 6×6×6 mesh (interpolated from a coarser one) with that cutoff at 510 eV and a search for lower electronic and magnetic states, and are extrapolated from a smearing of 0.1 eV to none. PBEsol, RPBE and optB86b-vdW gave single points on the coarse mesh, with spin only where r²SCAN has moments and with those structures stretched to each one's own lattice, and take r²SCAN's correction for the mesh.", "definitions": "A solution energy is that of putting one guest atom in the crystal, and is positive where that costs energy. The guest comes from body-centred cubic V. A removed host atom goes to a reservoir at either of two limits. Each is where the host meets that pure element (hexagonal close-packed Ti; N₂ gas) or, if that comes first, where the other element's vacancies cost nothing. Each method has its own limits, which are named as in r²SCAN. These are outer bounds, which ignore antisites, the host's other compounds and any that the guest would form. A relaxation volume is by how much the defect would swell a free crystal, from the cell's pressure. The strain energy is roughly what that swelling would take off the solution energy, and hasn't been taken off. A route's highest saddle includes the making of any vacancy, and so is its activation energy in equilibrium, along its easiest direction. Routes and sites that aren't listed aren't compared, and may be lower.", "known_errors": "These solution energies haven't been checked against measurements. Interstitials' barriers in compounds haven't been checked against measurements. In tests, a final mesh 1.6 times as dense moved 9 solution energies by 0.03 eV on average (0.9% of their size, and 0.06 eV at most). Cells of twice the size moved 15 solution energies by 0.05 eV on average (1.4% of their size, and 0.19 eV at most). VASP in our DFT code's place moved 9 solution energies by 0.01 eV on average (0.3% of their size, and 0.03 eV at most).", "host": {"name": "TiN", "structure": "rock salt", "space_group": "Fm-3m (225)", "r²SCAN lattice constants, Å": [4.232, 4.232, 4.232], "r²SCAN bulk modulus, GPa": 296, "supercell": "128 sites, at least 11.97 Å from their images", "formation energy, eV per atom": {"r²SCAN": -1.95, "PBEsol": -1.93, "RPBE": -1.52, "optB86b-vdW": -1.94}, "r²SCAN mean Bader charges, e": {"Ti": 1.83, "N": -1.83}, "r²SCAN chemical potentials, in eV from the pure elements'": {"Ti-rich (where N vacancies cost nothing)": {"Ti": -0.89, "N": -3.01}, "N-rich (where Ti vacancies cost nothing)": {"Ti": -3.11, "N": -0.8}}}, "sites": {"on the Ti site": {"solution energy, eV": {"against pure Ti": {"r²SCAN": 1.31, "PBEsol": 1.49, "RPBE": 1.4, "optB86b-vdW": 1.49}, "Ti-rich (where N vacancies cost nothing)": {"r²SCAN": 0.42, "PBEsol": 0.4, "RPBE": 0.41, "optB86b-vdW": 0.55}, "N-rich (where Ti vacancies cost nothing)": {"r²SCAN": -1.8, "PBEsol": -2.13, "RPBE": -1.35, "optB86b-vdW": -1.97}}, "agreement": "r²SCAN, PBEsol, RPBE and optB86b-vdW put its value against pure Ti from 1.31 to 1.49 eV, a spread of 14% of r²SCAN's value.", "in r²SCAN": {"guest's nearest atoms' distances, Å": {"N": [2.12, 2.12, 2.12, 2.12, 2.12, 2.12]}, "guest's Bader charge, e": 1.58, "guest's Bader volume, Å³": 8.1, "guest's moment, μB": 1.54, "relaxation volume, Å³": -0.8, "guest's moment in the other methods, μB": {"PBEsol": 0.0, "RPBE": 0.91, "optB86b-vdW": 0.0}, "those distances in the perfect crystal, Å": {"N": [2.12, 2.12, 2.12, 2.12, 2.12, 2.12]}, "guest's distance from the site, Å": 0.0, "largest move of a host atom, Å": 0.02, "strain energy of the fixed cell, eV": 0.0, "atoms around the guest (x y z from it, Å)": "N -2.12 0.00 0.00; N 2.12 0.00 0.00; N 0.00 0.00 -2.12; N 0.00 0.00 2.12; N 0.00 2.12 0.00; N 0.00 -2.12 0.00; Ti -2.11 0.00 -2.11; Ti -2.11 -2.11 0.00; Ti 0.00 2.11 2.11; Ti 2.11 0.00 2.11; Ti 0.00 -2.11 -2.11; Ti 2.11 2.11 0.00; Ti -2.11 2.11 0.00; Ti 2.11 0.00 -2.11; Ti -2.11 0.00 2.11; Ti 0.00 2.11 -2.11; Ti 0.00 -2.11 2.11; Ti 2.11 -2.11 0.00"}}, "added, as an interstitial": {"solution energy, eV": {"r²SCAN": 8.1, "PBEsol": 7.94, "RPBE": 7.6, "optB86b-vdW": 7.79}, "agreement": "r²SCAN, PBEsol, RPBE and optB86b-vdW put it from 7.60 to 8.10 eV, a spread of 6% of r²SCAN's value.", "in r²SCAN": {"form": "The guest lies off the sites, 1.05 Å from the nearest. Empty or shared site: Ti (1.0 Å from the guest). An atom of Ti (1.9 Å from the guest) lies off the sites, 1.92 Å from an atom of N.", "guest's nearest atoms' distances, Å": {"N": [1.88, 1.88, 1.88], "Ti": [1.94, 2.41, 2.41, 2.41]}, "guest's Bader charge, e": 0.94, "guest's Bader volume, Å³": 8.4, "guest's moment, μB": 0.0, "relaxation volume, Å³": 19.4, "atoms around the guest (x y z from it, Å)": "N 0.58 0.58 -1.69; N -1.69 0.58 0.58; N 0.58 -1.69 0.58; Ti 1.12 1.12 1.12; Ti -1.65 0.63 -1.65; Ti 0.63 -1.65 -1.65; Ti -1.65 -1.65 0.63; N -1.55 -1.55 -1.54; N 2.92 0.64 0.64; N 0.64 2.92 0.64; N 0.64 0.64 2.92; Ti 0.60 2.72 -1.51; Ti 2.72 0.60 -1.51; Ti 2.72 -1.51 0.60; Ti -1.51 2.72 0.60; Ti -1.51 0.60 2.72; Ti 0.60 -1.51 2.72; N 2.72 -1.52 -1.52; N -1.52 2.72 -1.52; N -1.52 -1.52 2.72", "strain energy of the fixed cell, eV": 0.29}}}, "compared": {"Ti-rich (where N vacancies cost nothing)": {"lowest of these sites": {"r²SCAN": "Ti site", "PBEsol": "Ti site", "RPBE": "Ti site", "optB86b-vdW": "Ti site"}, "each route's highest saddle over the guest on its lowest site, eV": {"as an interstitial": {"r²SCAN": 8.0, "PBEsol": 7.86, "RPBE": 7.5, "optB86b-vdW": 7.55}}}, "N-rich (where Ti vacancies cost nothing)": {"lowest of these sites": {"r²SCAN": "Ti site", "PBEsol": "Ti site", "RPBE": "Ti site", "optB86b-vdW": "Ti site"}, "each route's highest saddle over the guest on its lowest site, eV": {"as an interstitial": {"r²SCAN": 10.22, "PBEsol": 10.4, "RPBE": 9.27, "optB86b-vdW": 10.06}}}}, "run_times": ["r²SCAN relaxation of the perfect supercell, in our DFT code (128 atoms): 56 s on 16 vCPUs (AMD EPYC).", "r²SCAN single points at the full cutoff, on the fine mesh with a search for lower electronic states, and on the coarse mesh, in our DFT code (128 atoms): 344 s on 32 vCPUs (AMD EPYC).", "single points in PBEsol, RPBE, optB86b-vdW, in our DFT code (128 atoms): 128 s on 8 vCPUs (AMD EPYC).", "relaxations of a reference crystal or molecule in each functional, in our DFT code, 8 runs (1 to 2 atoms): 6 to 15 s each on 8 vCPUs (AMD EPYC).", "a search for single sites' forms with the learned potential PET-OMat-S 1.0, which only proposes structures (128 atoms): 56 s on 4 vCPUs (AMD EPYC).", "r²SCAN relaxations of one site, in our DFT code (128 atoms): 367 s on 8 vCPUs (Intel Xeon 6975P-C).", "r²SCAN single points at the full cutoff, on the fine mesh with a search for lower electronic states, and on the coarse mesh, in our DFT code, 4 runs (128 to 129 atoms): 34 to 51 s each on one H100.", "single points in PBEsol, RPBE, optB86b-vdW, in our DFT code, 2 runs (128 to 129 atoms): 38 to 41 s each on one H100.", "a search for forms and paths with the learned potential PET-OMat-S 1.0, which only proposes structures (129 atoms): 698 s on 8 vCPUs (AMD EPYC).", "a stretch of the search for the lowest path, which is many r²SCAN relaxations and elastic bands, in our DFT code (129 atoms): 142 s on one H100."]}